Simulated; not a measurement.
{"formula": "Ba3Y2ReO9", "space_group": "P-3m1", "property": "a calculation that gave no result", "of": {"calculation": "magnetocrystalline anisotropy", "settings": {"functional": "r2SCAN", "self-consistent": false}}, "method": {"name": "magnetocrystalline anisotropy, for the crystal as relaxed in r²SCAN", "program": "dft"}, "notes": ["The remaining notes are on the crystal's structure and ground state.", "Without a U, r²SCAN can turn an insulating oxide or halide with moments into a metal.", "The magnetic orders were compared without spin–orbit coupling, which is strong on Re, and can change which is lowest.", "r²SCAN can give a metal moments that are too large, or that the real one lacks, and can choose the wrong order."], "caution": "The crystal's structure or ground state is in some doubt; see the notes after the results.", "structure": {"cell": {"a": 6.036, "c": 7.334}, "sites": [["Ba", "1a", 0, 0, 0], ["Ba", "2d", "1/3", "2/3", 0.3153], ["Y", "2d", "1/3", "2/3", 0.8276], ["Re", "1b", 0, 0, 0.5], ["O", "3e", 0.5, 0, 0], ["O", "6i", 0.1519, 0.8481, 0.6474]], "relaxed_in": "r²SCAN", "starting_structure": "a guess, made by putting other elements into another crystal's structure, and relaxing or resizing it with learned potentials"}, "ground_state": {"method": "r²SCAN", "program": "dft", "energy_above_hull_meV_per_atom": 6, "magnetic_order": "ferromagnetic", "kind_of_order_is_decided_in_this_method": false}, "notes_on_the_results": {"notes": ["The anisotropy is not settled, since the spins' response to spin–orbit coupling could not be solved.", "The remaining notes are on the crystal's structure and ground state.", "The magnetic order is undecided, since the lowest states are too close to rank with confidence.", "The Re ions lie on a symmetry axis and, by a rough count from the net moment, may have their d level partly filled. Uniform strains that split it led to no clearly lower state, but no run started from a Jahn–Teller distortion that alternates from ion to ion. So r²SCAN could have missed a gap that needs such a distortion, or an order of the orbitals or charges.", "Spin–orbit coupling takes the ground state's density of states at the Fermi level from 0.14 to 0.17 per eV per atom."]}, "run_times": {"this_calculation": ["r²SCAN single point with force-theorem magnetic anisotropy, stopped by an error (15 atoms, 144 k-points, spin-polarised): 21 s on 16 vCPUs (AMD EPYC)."]}}